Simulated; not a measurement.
{"material": "Pn-3m SiC₂N₄(100) on I4/mmm Ba₂SnO₄(001)", "family": "junctions of semiconductors and insulators", "design": {"substrate": "Ba2SnO4", "film": "SiC2N4", "fit": 1}, "method": "One abrupt interface between two stoichiometric slabs in vacuum, at 0 K, with the film strained to the substrate. Indices are on the axes of each space group's standard setting. Each crystal was relaxed beforehand in r²SCAN+rVV10 in VASP. The learned potential PET-MAD ranked its faces and endings, and with D3 chose the arrangement, and but for magnetic metals and some other magnets set the film's thinning and inner displacements and each slab's far face, which DFT holds as they are. r²SCAN+rVV10 in our DFT code (PAW, 480 eV, dipole correction) relaxed up to 6 Å on each side of the interface, and the same atoms of each slab alone, for up to three pairs of endings. The values are those of the pair with the highest work of separation less the cost of its two cuts, which is the potential's less what the bare slabs gain in DFT. That pair's bare film is then compared, by its shape, with a table, made once beforehand, of the substrates that this library's calculations relaxed for the same cut of its face. Here the most like of them lies clearly above the lowest in a cell that tiles this one, of those with no more paired anions. So the film is also started from that lowest slab, strained to fit, and relaxed and run in the same way as the search's. It ends 0.45 J/m² lower, so the work of separation, the film's bare levels and the dipole are that film's. The field that carries the film's band edges to the interface in the joined cell is still fitted with the search's own film. Band edges are those of the unstrained bulk crystals in HSE06, plus any spin–orbit shift, lined up by the atoms' potentials in each slab's middle, and followed to the interface along any field there. The spin–orbit shifts of Ba₂SnO₄ are from r²SCAN in VASP.", "check_against_measurements": {"summary": "The valence offsets were compared with published measurements on 103 pairs, whatever face was measured, and the conduction offsets on 40, many of them derived from measured gaps. They were 0.91 and 0.93 eV off (root mean square). Half of the valence offsets were within 0.38 eV, but 19 missed by over 1 eV, and the worst by 3.9 eV. Sorted afterwards, those with a face that is said to be made neutral by a partly filled plane, or with a warning of a field, did no better than predicting no change, and those with a gap of over 6 eV were about 1.2 eV off. The work and the dipole are unchecked. About a fifth of the library was added after this comparison: most of its magnets, ordered alloys and semimetals, every crystal of over 24 atoms, and those with Pr, Nd or a noble gas.", "properties": {"valence offset": {"bar": "missed, with a mean error in a change of 0.92 eV, against a bar of 0.35 and 1.76 for predicting no change", "least_change_taken_as_resolved": "0.95 eV"}, "conduction offset": {"bar": "missed, with a mean error in a change of 0.70 eV, against a bar of 0.35 and 1.42 for predicting no change", "least_change_taken_as_resolved": "0.95 eV"}}}, "known_limit": "Our DFT code often warns that a k-mesh, which is shifted off Γ, lacks the crystal's symmetry. For 107 bulk crystals with that warning, the HSE06 gaps were within 0.1 eV of VASP's. Its effect on the slabs is untested.", "warnings": ["Nothing tests how far the two crystals would react in time, or whether this interface could be grown. Other faces, endings or oxygen contents can give very different values."], "caution": "Some of these results are doubtful; see the notes after them.", "substrate": {"formula": "Ba2SnO4", "space_group": "I4/mmm", "lattice_lengths_A": [4.144, 4.144, 13.277], "face": "(001)", "cells_in_the_ending": 1, "outer_planes_before_relaxing": "BaO, SnO₂ at 2.1 Å", "on_the_relaxed_bare_face": "each element's outermost atom lies at a depth of 0.0 Å for O, 0.1 Å for Ba and 2.0 Å for Sn", "hse06_gap_eV": 4.42, "r2scan_rvv10_gap_without_spin_orbit_coupling_eV": 3.47, "spin_orbit_coupling_included": true, "bare_ionisation_energy_eV": 4.85, "bare_electron_affinity_eV": 0.44}, "film": {"formula": "SiC2N4", "space_group": "Pn-3m", "lattice_lengths_A": [6.639, 6.639, 6.639], "face": "(100)", "cells_in_the_ending": 1, "outer_planes_before_relaxing": "N, C at 0.7 Å, N at 1.4 Å, Si at 2.4 Å (the cut goes through a plane of N₂, and leaves it partly filled, with N)", "on_the_relaxed_bare_face": "each element's outermost atom lies at a depth of 0.0 Å for N, 0.0 Å for C and 0.9 Å for Si", "note": "The lattice lengths are the unstrained crystal's, and the bare levels the strained film's.", "hse06_gap_eV": 5.56, "r2scan_rvv10_gap_without_spin_orbit_coupling_eV": 4.79, "spin_orbit_coupling_included": false, "bare_ionisation_energy_eV": 7.51, "bare_electron_affinity_eV": 1.95}, "fit": "2 cells of SiC₂N₄(100) on 5 of Ba₂SnO₄(001), with [01-1] along [2-10], in 85.9 Å² and 189 atoms; the film is strained by −1.3% and −1.3% in the plane and −1.0% along its normal", "values": {"valence_offset_eV": null, "conduction_offset_eV": null, "work_of_separation_J_per_m2": 0.36, "shortest_distance_across_A": 1.31, "interface_dipole_eV": null, "alignment": null}, "standard_errors": {}, "definitions": {"valence_offset_eV": "The film's valence edge less the substrate's.", "conduction_offset_eV": "The film's conduction edge less the substrate's.", "work_of_separation_J_per_m2": "The energy to part the interface into two relaxed slabs, with the film still strained.", "shortest_distance_across_A": "The shortest distance between an atom of the substrate and one of the film.", "interface_dipole_eV": "How far joining raises the film's levels against the substrate's, from where a common vacuum level puts them."}, "search": ["the learned potential PET-MAD, with D3's dispersion, relaxed 32 placings, and has a work of separation of 0.20 J/m² for this one, against its own bare slabs", "Ba₂SnO₄ ends, before relaxing and in one cell of its face, in BaO, SnO₂ at 2.1 Å", "SiC₂N₄ ends, before relaxing and in one cell of its face, in N, C at 0.7 Å, N at 1.4 Å, Si at 2.4 Å (the cut goes through a plane of N₂, and leaves it partly filled, with N)"], "other_endings": [], "bonding": "shortest distance across 1.31 Å (C–O, the film's atom first); contacts within 1.17 times their covalent radii and 0.7 Å of both atoms' shortest: C–O 1.2 per nm² at 1.31 Å, N–Ba 2.3 per nm² at 2.78–2.81 Å, C–Ba 1.2 per nm² at 3.18 Å, Si–Ba 1.2 per nm² at 3.47 Å", "structure": {"cell_A": [[4.144, 8.288, 0.0], [-8.288, 4.144, 0.0], [0.0, 0.0, 51.2]], "symbols": "O Ba Sn O O Ba O O Ba Sn O O Ba O O Ba Sn O O Ba O O Ba Sn O O Ba O O Ba Sn O O Ba O O Ba Sn O O Ba O O Ba Sn O O Ba O O Ba Sn O O Ba O O Ba Sn O O Ba O O Ba Sn O O Ba O O Ba Sn O O Ba O O Ba Sn O O Ba O O Ba Sn O O Ba O O Ba Sn O O Ba O O Ba Sn O O Ba O N C N Si N N C C N N Si N N C C N N Si N N C C N N Si N N C C N N Si N N C C N N Si N C N N C N Si N N C C N N Si N N C C N N Si N N C C N N Si N N C C N N Si N N C C N N Si N C N", "substrate_atoms": 105, "positions_from_the_learned_potential_A": [[-4.15, 4.15, 6.74], [-2.07, 6.22, 6.84], [-4.15, 4.14, 8.78], [-2.07, 4.14, 8.78], [-4.15, 6.22, 8.78], [-2.08, 6.22, 10.72], [-4.14, 4.15, 10.85], [-2.07, 6.22, 13.34], [-4.14, 4.14, 13.47], [-2.07, 6.22, 15.41], [-4.14, 6.22, 15.41], [-2.07, 4.14, 15.41], [-0.0, 8.29, 17.36], [-2.07, 6.22, 17.48], [-4.1, 4.16, 19.95], [-2.06, 6.2, 20.13], [-4.13, 4.15, 22.04], [-2.06, 4.14, 22.04], [-4.13, 6.22, 22.06], [-2.09, 6.19, 24.02], [-0.04, 8.31, 24.07], [-4.15, 8.29, 6.74], [-2.07, 10.36, 6.84], [-4.15, 8.29, 8.78], [-2.07, 8.29, 8.78], [-4.15, 10.36, 8.78], [-2.08, 10.36, 10.72], [-4.14, 8.29, 10.85], [-2.07, 10.36, 13.34], [-4.14, 8.29, 13.47], [-2.07, 10.36, 15.41], [-4.14, 10.36, 15.41], [-2.07, 8.29, 15.41], [-4.14, 4.14, 17.36], [-2.07, 10.36, 17.48], [-4.17, 8.26, 19.96], [-2.06, 10.35, 20.11], [-4.14, 8.29, 22.05], [-2.06, 8.29, 21.96], [-4.13, 10.36, 21.95], [-2.09, 10.36, 23.98], [-4.15, 4.12, 24.06], [-0.0, 0.0, 6.74], [-6.22, 6.22, 6.84], [4.14, 8.29, 8.78], [-6.22, 4.14, 8.78], [-0.0, 2.07, 8.78], [-6.22, 6.22, 10.72], [-0.0, 0.0, 10.85], [-6.22, 6.22, 13.34], [-8.29, 4.14, 13.47], [-6.22, 6.22, 15.41], [0.0, 2.07, 15.41], [-6.22, 4.14, 15.41], [-4.14, 8.29, 17.36], [-6.22, 6.22, 17.48], [-0.03, 0.02, 19.93], [-6.2, 6.23, 20.13], [-8.28, 4.14, 21.99], [-6.19, 4.14, 21.94], [-0.0, 2.07, 22.0], [-6.28, 6.14, 24.08], [-4.04, 8.39, 24.07], [-0.0, 4.15, 6.74], [2.07, 6.22, 6.84], [-0.0, 4.14, 8.78], [2.07, 4.14, 8.78], [-0.0, 6.22, 8.78], [2.07, 6.22, 10.72], [-0.0, 4.15, 10.85], [2.07, 6.22, 13.34], [0.0, 4.14, 13.47], [2.07, 6.22, 15.41], [0.0, 6.22, 15.41], [-6.22, 8.29, 15.41], [4.14, 8.29, 17.36], [2.07, 6.22, 17.48], [0.02, 4.16, 19.98], [2.06, 6.2, 20.14], [0.01, 4.14, 22.08], [-6.2, 8.28, 22.07], [0.01, 6.21, 22.08], [2.1, 6.26, 24.13], [-8.17, 4.12, 23.99], [-0.0, 8.29, 6.74], [-2.07, 2.07, 6.84], [-0.0, 8.29, 8.78], [2.07, 8.29, 8.78], [-4.15, 2.07, 8.78], [-2.08, 2.07, 10.72], [-0.0, 8.29, 10.85], [-2.07, 2.07, 13.34], [0.0, 8.29, 13.47], [-2.07, 2.07, 15.41], [-4.14, 2.07, 15.41], [2.07, 8.29, 15.41], [-0.0, 4.14, 17.36], [-2.07, 2.07, 17.48], [0.03, 8.27, 19.96], [-2.07, 2.08, 20.13], [0.0, 8.28, 22.04], [2.07, 8.28, 22.07], [-4.13, 2.07, 22.0], [-2.09, 2.03, 24.06], [-0.01, 4.1, 24.11], [-2.39, 10.63, 44.46], [-1.26, 10.77, 44.17], [-4.15, 2.57, 43.82], [-3.63, 3.8, 42.92], [-2.26, 3.83, 42.02], [-4.54, 5.17, 42.67], [-1.13, 3.56, 41.69], [-5.09, 5.96, 41.94], [-0.03, 3.34, 41.29], [-5.62, 6.79, 41.26], [1.3, 2.98, 40.3], [-4.57, 2.29, 39.4], [-1.13, 7.83, 39.4], [-3.88, 3.0, 38.72], [-1.81, 7.13, 38.69], [-3.2, 3.7, 38.0], [-2.5, 6.45, 37.98], [-2.85, 5.07, 37.05], [-1.48, 4.7, 36.12], [-4.24, 5.39, 36.12], [-0.79, 4.03, 35.4], [-4.93, 6.1, 35.42], [-0.09, 3.33, 34.7], [-5.63, 6.78, 34.7], [1.29, 2.99, 33.77], [-4.57, 2.29, 32.83], [-1.13, 7.83, 32.83], [-3.88, 3.0, 32.14], [-1.81, 7.13, 32.12], [-3.2, 3.7, 31.43], [-2.5, 6.45, 31.41], [-2.77, 5.03, 30.52], [-1.46, 4.73, 29.47], [-4.13, 5.42, 29.59], [-0.78, 4.02, 28.76], [-5.26, 5.85, 29.52], [-0.11, 3.38, 27.96], [-6.41, 6.31, 29.42], [-7.16, 6.38, 27.85], [-2.93, 6.77, 27.06], [-4.26, 6.87, 27.0], [-5.47, 6.95, 26.9], [-0.32, 4.42, 44.46], [0.81, 4.56, 44.17], [2.07, 4.64, 43.82], [2.58, 5.88, 42.92], [-4.33, 10.05, 42.02], [1.68, 7.24, 42.67], [-3.2, 9.77, 41.69], [1.12, 8.04, 41.94], [-2.1, 9.56, 41.29], [0.59, 8.86, 41.26], [-0.77, 9.2, 40.3], [1.64, 4.36, 39.4], [-7.34, 5.75, 39.4], [2.33, 5.07, 38.72], [0.26, 0.92, 38.69], [-5.27, 9.91, 38.0], [-0.43, 0.23, 37.98], [3.36, 7.14, 37.05], [-3.55, 10.92, 36.12], [1.97, 7.46, 36.12], [-2.86, 10.24, 35.4], [1.28, 8.17, 35.42], [-2.17, 9.55, 34.7], [0.59, 8.85, 34.7], [-0.79, 9.2, 33.77], [1.64, 4.36, 32.83], [-7.34, 5.75, 32.83], [2.33, 5.07, 32.14], [0.26, 0.92, 32.12], [-5.27, 9.91, 31.43], [-0.43, 0.23, 31.41], [3.19, 7.2, 30.55], [-3.85, 11.08, 29.39], [1.72, 7.52, 29.72], [-3.22, 10.14, 28.96], [0.73, 7.48, 29.04], [-2.61, 9.22, 28.44], [-0.32, 7.43, 28.31], [-1.93, 7.75, 28.07], [-7.47, 5.1, 26.84], [-0.31, 0.36, 26.66], [2.79, 8.07, 26.49]], "relaxed_positions_A": [[-4.15, 4.15, 6.74], [-2.07, 6.22, 6.84], [-4.15, 4.14, 8.78], [-2.07, 4.14, 8.78], [-4.15, 6.22, 8.78], [-2.08, 6.22, 10.72], [-4.14, 4.15, 10.85], [-2.07, 6.22, 13.34], [-4.14, 4.14, 13.47], [-2.07, 6.22, 15.41], [-4.14, 6.22, 15.41], [-2.07, 4.14, 15.41], [0.0, 8.29, 17.36], [-2.07, 6.22, 17.48], [-4.16, 4.15, 19.99], [-2.04, 6.16, 20.12], [-4.13, 4.1, 22.06], [-2.08, 4.1, 21.96], [-4.13, 6.21, 22.18], [-2.02, 6.01, 24.1], [-0.04, 8.22, 24.14], [-4.15, 8.29, 6.74], [-2.07, 10.36, 6.84], [-4.15, 8.29, 8.78], [-2.07, 8.29, 8.78], [-4.15, 10.36, 8.78], [-2.08, 10.36, 10.72], [-4.14, 8.29, 10.85], [-2.07, 10.36, 13.34], [-4.14, 8.29, 13.47], [-2.07, 10.36, 15.41], [-4.14, 10.36, 15.41], [-2.07, 8.29, 15.41], [-4.14, 4.14, 17.36], [-2.07, 10.36, 17.48], [-4.19, 8.21, 19.93], [-2.05, 10.32, 20.12], [-4.15, 8.22, 21.94], [-2.13, 8.23, 22.13], [-4.15, 10.23, 22.15], [-1.97, 10.43, 24.05], [-4.14, 4.05, 24.07], [-0.0, 0.0, 6.74], [-6.22, 6.22, 6.84], [4.14, 8.29, 8.78], [-6.22, 4.14, 8.78], [-0.0, 2.07, 8.78], [-6.22, 6.22, 10.72], [-0.0, 0.0, 10.85], [-6.22, 6.22, 13.34], [-8.29, 4.14, 13.47], [-6.22, 6.22, 15.41], [0.0, 2.07, 15.41], [-6.22, 4.14, 15.41], [-4.14, 8.29, 17.36], [-6.22, 6.22, 17.48], [-0.03, -0.13, 20.0], [-6.24, 6.14, 20.12], [-8.31, 4.05, 22.06], [-6.22, 4.06, 22.01], [-0.0, 2.0, 22.02], [-6.34, 6.03, 24.06], [-3.85, 8.35, 24.53], [-0.0, 4.15, 6.74], [2.07, 6.22, 6.84], [-0.0, 4.14, 8.78], [2.07, 4.14, 8.78], [-0.0, 6.22, 8.78], [2.07, 6.22, 10.72], [-0.0, 4.15, 10.85], [2.07, 6.22, 13.34], [0.0, 4.14, 13.47], [2.07, 6.22, 15.41], [0.0, 6.22, 15.41], [-6.22, 8.29, 15.41], [4.14, 8.29, 17.36], [2.07, 6.22, 17.48], [0.1, 4.1, 20.02], [2.03, 6.19, 20.13], [0.0, 4.07, 22.08], [-6.16, 8.23, 22.25], [0.0, 6.16, 22.08], [2.0, 6.19, 24.18], [-8.25, 4.04, 24.06], [-0.0, 8.29, 6.74], [-2.07, 2.07, 6.84], [-0.0, 8.29, 8.78], [2.07, 8.29, 8.78], [-4.15, 2.07, 8.78], [-2.08, 2.07, 10.72], [-0.0, 8.29, 10.85], [-2.07, 2.07, 13.34], [0.0, 8.29, 13.47], [-2.07, 2.07, 15.41], [-4.14, 2.07, 15.41], [2.07, 8.29, 15.41], [0.0, 4.14, 17.36], [-2.07, 2.07, 17.48], [-0.05, 8.22, 20.02], [-2.09, 2.01, 20.15], [-0.03, 8.23, 22.11], [2.05, 8.22, 22.08], [-4.17, 2.01, 22.03], [-2.07, 1.97, 24.16], [-0.11, 4.09, 24.08], [-2.3, 10.42, 43.38], [-1.18, 10.56, 43.08], [-4.06, 2.36, 42.73], [-3.55, 3.59, 41.83], [-2.18, 3.62, 40.93], [-4.46, 4.96, 41.58], [-1.04, 3.34, 40.6], [-5.01, 5.75, 40.86], [0.06, 3.13, 40.2], [-5.54, 6.58, 40.17], [1.38, 2.77, 39.22], [-4.49, 2.08, 38.32], [-1.04, 7.62, 38.32], [-3.8, 2.79, 37.63], [-1.73, 6.92, 37.6], [-3.11, 3.49, 36.91], [-2.42, 6.24, 36.89], [-2.77, 4.86, 35.97], [-1.4, 4.49, 35.03], [-4.16, 5.18, 35.03], [-0.71, 3.82, 34.31], [-4.85, 5.89, 34.33], [-0.01, 3.12, 33.61], [-5.54, 6.57, 33.61], [1.37, 2.78, 32.68], [-4.49, 2.08, 31.75], [-1.04, 7.62, 31.75], [-3.8, 2.79, 31.06], [-1.73, 6.92, 31.03], [-3.11, 3.49, 30.34], [-2.42, 6.24, 30.32], [-2.92, 4.88, 29.41], [-1.8, 4.61, 28.18], [-4.46, 5.19, 28.82], [-0.63, 4.56, 27.87], [-5.16, 6.18, 28.8], [0.52, 4.58, 27.48], [-5.91, 7.13, 28.76], [-6.6, 7.48, 27.21], [-3.17, 7.46, 26.52], [-4.21, 7.97, 25.73], [-5.47, 8.03, 26.07], [-0.23, 4.21, 43.38], [0.89, 4.35, 43.08], [2.15, 4.43, 42.73], [2.67, 5.67, 41.83], [-4.25, 9.83, 40.93], [1.76, 7.03, 41.58], [-3.12, 9.56, 40.6], [1.21, 7.82, 40.86], [-2.02, 9.35, 40.2], [0.68, 8.65, 40.17], [-0.69, 8.99, 39.22], [1.73, 4.15, 38.32], [-7.26, 5.54, 38.32], [2.42, 4.86, 37.63], [0.34, 0.71, 37.6], [-5.19, 9.7, 36.91], [-0.35, 0.02, 36.89], [3.45, 6.93, 35.97], [-3.47, 10.71, 35.03], [2.05, 7.25, 35.03], [-2.78, 10.03, 34.31], [1.37, 7.96, 34.33], [-2.08, 9.34, 33.61], [0.67, 8.64, 33.61], [-0.7, 8.99, 32.68], [1.73, 4.15, 31.75], [-7.26, 5.54, 31.75], [2.42, 4.86, 31.06], [0.34, 0.71, 31.03], [-5.19, 9.7, 30.34], [-0.35, 0.02, 30.32], [3.1, 7.03, 29.48], [-4.22, 10.91, 28.09], [1.52, 7.42, 29.0], [-3.18, 10.42, 27.79], [0.5, 7.54, 28.4], [-2.1, 9.94, 27.43], [-0.57, 7.61, 27.82], [-1.96, 8.26, 27.2], [-7.33, 6.07, 26.65], [-0.27, 1.57, 26.76], [2.75, 9.5, 26.78]], "largest_force_eV_per_A": 0.063}, "notes_on_the_results": {"warnings": ["SiC₂N₄'s bare levels, and so the dipole, are those of its partly filled plane, and may be far from a real surface's. So may the line-up, where the crystals hardly bond.", "The joined cell has rearranged, moving an atom of N in SiC₂N₄ by 4.2 Å, and another search could end elsewhere.", "Alone, the slab of SiC₂N₄ has rearranged, moving an atom of N by 3.5 Å. Its bare levels are that slab's, and the work is measured against it.", "The joined cell is the search's own, and wasn't started again from the lower bare film, so it may not be the lowest. A lower one would have a higher work, and could have another line-up and dipole.", "The comparison with measurements had each search's own bare slabs and joined cell, so it doesn't test a work that is found this way."], "why_null": "Values of valence_offset_eV, conduction_offset_eV, interface_dipole_eV and alignment that aren't known to be sound are left out."}, "run_times": ["structure search with the learned potential PET-MAD and D3 (189 atoms): 649 s on 16 vCPUs (AMD EPYC).", "r²SCAN+rVV10 potentials and edges of a bulk crystal in our DFT code, 2 runs (7 to 14 atoms): 5 s each on 16 vCPUs (AMD EPYC).", "HSE06 band edges of a bulk crystal in our DFT code, 2 runs (7 to 14 atoms): 7 to 8 s each on 16 vCPUs (AMD EPYC, Intel Xeon).", "r²SCAN+rVV10 relaxation of a slab in our DFT code, 4 runs (84 to 189 atoms): 54 to 1,600 s each on 16 vCPUs (AMD EPYC).", "r²SCAN+rVV10 single point of a slab in our DFT code, 3 runs (84 to 189 atoms): 19 to 126 s each on 16 vCPUs (AMD EPYC).", "r²SCAN+rVV10 relaxation of the film that starts from the table's slab in our DFT code (84 atoms): 140 s on 16 vCPUs (Intel Xeon).", "r²SCAN+rVV10 single point of the film that starts from the table's slab in our DFT code (84 atoms): 20 s on 16 vCPUs (Intel Xeon).", "HSE06 band edges of Ba₂SnO₄, at listed points and over the zone, in our DFT code (7 atoms): 9 s on 16 vCPUs (AMD EPYC).", "HSE06 band edges of SiC₂N₄, at listed points and over the zone, in our DFT code (14 atoms): 13 s on 16 vCPUs (AMD EPYC)."]}